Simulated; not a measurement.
{"title": "Diffusion of Mg through Ni₃Si, as an interstitial", "series": ["Guests in Ni₃Si, between the sites", "Mg in silicides, between the sites"], "method": "Plane-wave PAW DFT in our DFT code, in a neutral periodic cell of the ideal crystal, of fixed size, at 0 K, with no zero-point energy or spin–orbit coupling. The learned potential PET-MAD-S 1.6 proposed starting structures, and gives none of the values. r²SCAN relaxed them with quicker settings: a 2×2×2 k-mesh, a smearing of 0.2 eV, coarser grids, larger cores for a host's late metals, and plane waves that fade out around 390 eV. r²SCAN's energies are single points at those structures, on a 7×7×7 mesh (interpolated from a coarser one) with that cutoff at 510 eV and a search for lower electronic and magnetic states, and are extrapolated from a smearing of 0.1 eV to none. PBEsol, RPBE and optB86b-vdW gave single points on the coarse mesh, with spin only where r²SCAN has moments and with those structures stretched to each one's own lattice, and take r²SCAN's correction for the mesh.", "search": "The potential found 15 forms and tried 128 paths between them. r²SCAN then made 42 relaxations, screened the saddles that could matter by single points, and made 32 climbing-image elastic bands, from bent starts. No saddle's vibrations were calculated. The search lets the guest push out a host atom that stays near, but adds no other defect to the ideal crystal. This is diffusion through the perfect lattice, while in a real film grain boundaries are often much faster.", "definitions": "The migration barrier is the highest saddle of the lowest path found on which the guest can travel without end, over the defect's lowest form. The highest saddle over the guest's own element is the solution energy plus the barrier. The guest comes from hexagonal close-packed Mg. A relaxation volume is by how much the defect would swell a free crystal, and directions are on the conventional cell's three axes.", "known_errors": "Interstitials' barriers in compounds haven't been checked against measurements. In tests, a final mesh 1.6 times as dense moved 9 barriers by 0.01 eV on average (0.4% of their size, and 0.03 eV at most), and 21 vacancies' formation energies by 0.03 eV on average (1.4% of their size, and 0.13 eV at most). Cells of twice the size moved 14 barriers by 0.09 eV on average (3.0% of their size, and 0.39 eV at most), and 12 vacancies' formation energies by 0.07 eV on average (2.3% of their size, and 0.29 eV at most). VASP in our DFT code's place moved 7 barriers by 0.01 eV on average (0.3% of their size, and 0.02 eV at most), and 4 vacancies' formation energies by 0.01 eV on average (0.3% of their size, and 0.02 eV at most). The search can miss a lower path or form. Of 53 routes that a test searched again, twice as hard and with other potentials, 4 ended with a saddle or a resting form over 0.1 eV lower, and 2 with one that much higher, by up to 23% of the barrier. ", "host": {"name": "Ni₃Si", "structure": "Cu₃Au type", "space_group": "Pm-3m (221)", "r²SCAN lattice constants, Å": [3.464, 3.464, 3.464], "r²SCAN bulk modulus, GPa": 240, "supercell": "108 sites, at least 10.39 Å from their images", "formation energy, eV per atom": {"r²SCAN": -0.43, "PBEsol": -0.53, "RPBE": -0.43, "optB86b-vdW": -0.45}, "r²SCAN mean Bader charges, e": {"Ni": -0.16, "Si": 0.47}, "r²SCAN chemical potentials, in eV from the pure elements'": {"Ni-rich": {"Ni": 0.0, "Si": -1.74}, "Si-rich": {"Ni": -0.58, "Si": 0.0}}}, "values": {"migration barrier, eV": {"r²SCAN": 1.8, "PBEsol": 1.74, "RPBE": 1.62, "optB86b-vdW": 1.65}, "solution energy, eV": {"r²SCAN": 4.17, "PBEsol": 4.15, "RPBE": 3.51, "optB86b-vdW": 3.65}, "highest saddle over the guest's own element, eV": {"r²SCAN": 5.96, "PBEsol": 5.89, "RPBE": 5.13, "optB86b-vdW": 5.3}, "directions": "That barrier is for travel in all three dimensions.", "agreement": "r²SCAN, PBEsol, RPBE and optB86b-vdW put the migration barrier from 1.62 to 1.80 eV, a spread of 10% of r²SCAN's value."}, "rates": {"about": "Each is log₁₀ of a rate in s⁻¹, as ν exp(−E/kT) with that functional's energy. ν is 2.9 THz, the frequency in a sine-shaped well of the limiting hop's r²SCAN height, length and mass. That leaves out the entropy and the number of equivalent hops, which can add two or more decades, and an error of 0.1 eV is 0.75 decades at 400 °C.", "one interstitial's passages over the highest saddle": {"100 °C": {"r²SCAN": -11.8, "PBEsol": -11.0, "RPBE": -9.4, "optB86b-vdW": -9.8}, "400 °C": {"r²SCAN": -1.0, "PBEsol": -0.6, "RPBE": 0.4, "optB86b-vdW": 0.1}, "800 °C": {"r²SCAN": 4.0, "PBEsol": 4.3, "RPBE": 4.9, "optB86b-vdW": 4.7}}}, "the lowest form, in r²SCAN": {"form": "The guest is on a site of Ni, 0.12 Å from its centre. Empty or shared site: Ni (2.3 Å from the guest). An atom of Ni (2.5 Å from the guest) lies off the sites, 2.05 Å from an atom of Ni. An atom of Ni (2.5 Å from the guest) lies off the sites, 2.05 Å from an atom of Ni.", "guest's nearest atoms' distances, Å": {"Ni": [2.51, 2.51, 2.52, 2.52, 2.53, 2.54, 2.55, 2.55, 2.55], "Si": [2.65, 2.65, 2.65, 2.65]}, "guest's Bader charge, e": 1.61, "guest's Bader volume, Å³": 4.5, "guest's moment, μB": -0.01, "relaxation volume, Å³": 24.4, "atoms around the guest (x y z from it, Å)": "Ni -1.65 0.00 1.89; Ni 1.86 0.00 -1.69; Ni -1.67 -1.86 0.38; Ni -1.67 1.86 0.38; Ni 1.83 -1.75 0.07; Ni 1.83 1.75 0.07; Ni 1.79 0.00 1.81; Ni -1.63 1.02 -1.67; Ni -1.63 -1.02 -1.67; Si 0.32 -1.94 -1.77; Si 0.32 1.94 -1.77; Si 0.10 -1.83 1.92; Si 0.10 1.83 1.92; Ni -3.30 0.00 0.02; Ni 0.05 0.00 -3.32; Ni 0.10 -3.47 0.08; Ni 0.10 3.47 0.08"}, "the highest saddle, in r²SCAN": {"on a hop in which": "an atom of Ni moves 2.46 Å, the guest moves 2.45 Å and an atom of Ni moves 2.41 Å", "guest's nearest atoms' distances, Å": {"Ni": [2.13, 2.13, 2.36, 2.36, 2.45, 2.45], "Si": [2.35, 2.35]}, "guest's Bader charge, e": 1.54, "guest's Bader volume, Å³": 4.3, "guest's moment, μB": 0.0, "relaxation volume, Å³": 25.0, "atoms around the guest (x y z from it, Å)": "Ni 0.00 -0.61 -2.03; Ni 0.00 2.03 0.62; Si -2.17 -0.64 0.64; Si 2.17 -0.64 0.64; Ni 0.00 -2.29 0.54; Ni 0.00 -0.54 2.29; Ni -1.73 1.23 -1.22; Ni 1.73 1.23 -1.22; Ni 1.72 -2.18 -1.19; Ni -1.72 -2.18 -1.19; Ni 1.72 1.20 2.18; Ni -1.72 1.20 2.18; Ni 0.00 1.40 -3.05; Ni 0.00 3.05 -1.40"}, "path": {"about": "Energies here are r²SCAN's with the quicker settings, over form A, which is the lowest with the final ones. These hops can be repeated without end, and each round advances the guest by 2.45 Å along [1 1 0] on average.", "forms": {"A": {"energy, eV": 0.0, "form": "The guest is on a site of Ni, 0.12 Å from its centre. Empty or shared site: Ni (2.3 Å from the guest). An atom of Ni (2.5 Å from the guest) lies off the sites, 2.05 Å from an atom of Ni. An atom of Ni (2.5 Å from the guest) lies off the sites, 2.05 Å from an atom of Ni."}, "B": {"energy, eV": 0.48, "form": "The guest is on a site of Ni, 0.16 Å from its centre. Empty or shared site: Ni (2.6 Å from the guest). An atom of Ni (2.2 Å from the guest) lies off the sites, 2.04 Å from an atom of Ni. An atom of Ni (3.4 Å from the guest) lies off the sites, 2.04 Å from an atom of Ni."}, "C": {"energy, eV": 0.31, "form": "The guest is on a site of Ni, 0.04 Å from its centre. Empty or shared site: Ni (3.4 Å from the guest). An atom of Ni (2.4 Å from the guest) lies off the sites, 2.04 Å from an atom of Ni. An atom of Ni (4.4 Å from the guest) lies off the sites, 2.04 Å from an atom of Ni."}}, "hops": [{"from": "A", "to": "B", "in which": "an atom of Ni moves 2.12 Å, an atom of Ni moves 1.09 Å and an atom of Ni moves 1.07 Å", "top, eV": 1.49}, {"from": "B", "to": "C", "in which": "an atom of Ni moves 0.87 Å", "top, eV": 0.49}, {"from": "C", "to": "C", "in which": "an atom of Ni moves 2.46 Å, the guest moves 2.45 Å and an atom of Ni moves 2.41 Å", "top, eV": 1.76}, {"from": "C", "to": "B", "in which": "an atom of Ni moves 0.87 Å", "top, eV": 0.49}, {"from": "B", "to": "A", "in which": "an atom of Ni moves 2.12 Å, an atom of Ni moves 1.09 Å and an atom of Ni moves 1.07 Å", "top, eV": 1.49}]}, "run_times": ["r²SCAN relaxation of the perfect supercell, in our DFT code (108 atoms): 38 s on 16 vCPUs (AMD EPYC).", "r²SCAN single points at the full cutoff, on the fine mesh with a search for lower electronic states, and on the coarse mesh, in our DFT code, 4 runs (108 to 109 atoms): 55 to 80 s each on one H100.", "single points in PBEsol, RPBE, optB86b-vdW, in our DFT code, 2 runs (108 to 109 atoms): 28 to 35 s each on one H100.", "relaxations of a reference crystal or molecule in each functional, in our DFT code, 8 runs (1 to 8 atoms): 6 to 20 s each on 8 vCPUs (AMD EPYC).", "a search for forms and paths with the learned potential PET-MAD-S 1.6, which only proposes structures (109 atoms): 2,602 s on 8 vCPUs (AMD EPYC).", "a stretch of the search for the lowest path, which is many r²SCAN relaxations and elastic bands, in our DFT code (109 atoms): 909 s on one H100."]}